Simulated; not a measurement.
{"property": "structure and energy of a dislocation's core", "host": "AlAs", "host_structure": "zinc-blende", "dislocation": "perfect screw dislocation", "burgers_vector": "1/2⟨110⟩, 4.02 Å long", "line": "⟨110⟩", "form": "shuffle set, in the middle of a six-membered ring (rings as seen along the line)", "series": "The perfect screw dislocation by host and by form, and the dislocations of AlAs.", "cell": "A periodic cell of 288 atoms, 8.0 Å long along the line, has two straight dislocations of opposite sign. Each lies 20 Å from the nearest other, and the cell was strained to cancel its mean stress, except along the line. They were begun undissociated, and the cell is too small for widely split partials.", "method": "Plane-wave PAW DFT, at 0 K, with no vibrations or spin–orbit coupling. Every run has a cutoff of 330 eV (the middle of its fade, and below the program's default for many elements), with the DFT code's larger frozen core for As, and Gaussian smearing of 0.01 eV. r²SCAN relaxed the structures, at its own lattice. The values in HSE06 and a dielectric-dependent r²SCAN hybrid (12.1% exact exchange, which is 1/ε∞ in r²SCAN) are single points on those. Each supercell's energy follows the DFT code's search for lower electronic states, magnetic ones included. Forces are under 0.005 eV/Å on a 1×1×2 k-mesh that is shifted by a quarter step. The final energies and bands are on Γ-centred meshes, of 1×1×6 in r²SCAN, and 1×1×4 in HSE06 and the dielectric-dependent r²SCAN hybrid.", "search": "Classical potentials, fitted to other crystals of this sort or to this one, relaxed 7580 starts from elasticity, some after heating. DFT relaxed 2 of their low or well-known forms. It also relaxed 3 from further searches in this crystal or its relatives, by DFT or with a potential's help. The learned potential PET-MAD then relaxed 480 random leaps from the lowest, and DFT relaxed 2 of its other forms. Only neutral, stoichiometric cells of this period were tried.", "definition": "Energies are for each Å of one dislocation, as the mean of the two. The excess is over the same atoms in the perfect crystal, and depends on this cell. The core's energy is that less the array's anisotropic elastic energy, such that a lone dipole of width d along x has 2 E_core + 2 K ln(d/b). So it depends on the choice of b as the core's radius. The excess volume is the cell's over the crystal's for the same atoms, at the crystal's length along the line. Forms are compared by the core's energy, with r²SCAN's elastic energies in every method.", "known_errors": "This kind of calculation missed its check against measurements. Only 4 of 11 HSE06 level depths were within a factor of 1.5 (median error 61%), and those of partials in CdTe, ZnSe and GaN, which charge each other in these cells, were 680–850% too deep. r²SCAN matched 9 of 11 imaged forms, no better than guessing, missing AlN's edge and GaN's mixed core. Two spacings in CdTe were 1% and 11% too wide. Energies and bond lengths are unchecked. For the lowest forms of 12 partials and Lomer dislocations, a cell with 1.8 times the atoms changed the core's energy by 0.005 eV/Å (2%) on average, and the array's HSE06 gap by 0.05 eV (5%). Split and metallic cores can change several times as much. In 19 random cases, twice as many leaps from another seed found a lower form twice, by up to 0.015 eV/Å (4%), and once missed the first search's, by 0.07 eV/Å (12%). In 58 tests of r²SCAN, PBEsol and RPBE on small cells, these settings gave forces within 0.5% of those at 600 eV with the default cores.", "doubts": ["Some of these results are doubtful; see the notes after them."], "excess_energy_eV_per_ang": {"r²SCAN": 0.812, "HSE06": 0.799, "dielectric-dependent r²SCAN hybrid": 0.838}, "in_r²SCAN": {"core_energy_eV_per_ang": 0.445, "elastic_energy_eV_per_ang": 0.367, "prefactor_K_eV_per_ang": 0.336, "excess_volume_ang3_per_ang": 0.5, "crystal": {"lattice_ang": {"a": 5.68}, "stiffness_GPa": {"C11": 116, "C12": 55, "C44": 58}}}, "forms": {"energy_over_r²SCAN's_lowest_form_eV_per_ang": {"first core: a bonding that the learned potential proposed, split or spread over 8 Å; second core: a bonding that the learned potential proposed, split or spread over 12 Å": {"r²SCAN": 0.0, "HSE06": 0.0, "dielectric-dependent r²SCAN hybrid": 0.0}, "shuffle set, in the middle of a six-membered ring (rings as seen along the line)": {"dielectric-dependent r²SCAN hybrid": 0.02}}, "caution": "Some of these results are doubtful; see the notes after them.", "notes_on_the_results": {"caution": ["The forms' two cores ended from 19 to 21 Å apart along x. The elastic term makes up for that only roughly: one 60° core of Si differed by 0.06 eV/Å (18%) between 17 and 21 Å."]}}, "Kohn_Sham_levels": {"about": "In eV above the perfect crystal's valence edge, as the potential at the atoms farthest from the cores places it, and at the mesh's k-points. Each lowest_empty_level includes any fall that r²SCAN finds on a mesh with 3×3 points across the line, which catches valleys away from Γ. They include the shifts from the array's strain. Where has_gap is false, bands overlap or are partly filled. bands has up to four filled and four empty ones that reach into the gap (in a magnetic cell each is one spin's), each as its lowest and highest level, its filling, and at its end nearest mid-gap its shares within 2.3 bonds of each core (where an even spread gives 0.12).", "r²SCAN": {"crystal's_gap": 1.81, "highest_filled_level": 0.25, "lowest_empty_level": 1.66, "has_gap": true}, "HSE06": {"crystal's_gap": 2.09, "highest_filled_level": 0.25, "lowest_empty_level": 1.95, "has_gap": true, "bands": [[-0.18, 0.11, 1.0, 0.21, 0.21], [-0.18, 0.13, 1.0, 0.17, 0.18], [-0.1, 0.14, 1.0, 0.15, 0.15], [-0.1, 0.25, 1.0, 0.15, 0.15], [1.95, 2.75, 0.0, 0.22, 0.23], [2.02, 2.75, 0.0, 0.48, 0.1], [2.03, 2.78, 0.0, 0.12, 0.45]]}, "dielectric-dependent r²SCAN hybrid": {"crystal's_gap": 2.35, "highest_filled_level": 0.26, "lowest_empty_level": 2.2, "has_gap": true}}, "structure_in_r²SCAN": {"about": "z is along the line, and y normal to {111}. The atoms nearest to a core are given as element, x, y and z in Å from its middle, and Löwdin charge in e (less the cell's mean). Atoms count as bonded within 1.2 times the crystal's bond, and like ones that share no unlike neighbour within 1.22 times their covalent radii's sum and 1.4 bonds (1.5 if both lack a neighbour).", "cell_ang": [[21.22, -19.64, 2.01], [20.64, 19.64, -2.01], [0.0, 0.0, 8.03]], "one of the two cores": {"period_ang": 4.02, "in_8.03_ang_of_line": {"rings_of_3_4_5_or_7_atoms": {}, "atoms_without_their_four_usual_neighbours": {}}, "shortest_and_longest_bonds_ang": {"Al–As": [2.39, 2.67]}, "least_and_greatest_bond_angle_deg": [90, 131], "least_and_greatest_Voronoi_volume_percent_over_the_crystal's": [-2.4, 1.1], "atoms": ["Al 1.43 -0.96 1.61 0.38", "Al 1.43 -0.96 5.62 0.38", "As -0.78 -1.70 0.60 -0.36", "As -0.78 -1.70 4.61 -0.36", "As 1.35 1.38 2.64 -0.36", "As 1.35 1.38 6.66 -0.36", "Al -2.05 -0.85 6.44 0.36", "Al -2.05 -0.85 2.43 0.36", "Al 0.11 2.29 4.83 0.36", "Al 0.11 2.29 0.81 0.36", "As -2.16 1.54 5.62 -0.39", "As -2.16 1.54 1.60 -0.39", "As 2.66 -1.81 7.63 -0.34", "As 2.66 -1.81 3.61 -0.34", "Al -3.35 2.38 7.62 0.35", "Al -3.35 2.38 3.61 0.35", "Al -0.78 -4.17 0.84 0.35", "Al -0.78 -4.17 4.86 0.35", "Al 3.65 2.25 2.42 0.35", "Al 3.65 2.25 6.43 0.35"]}}, "notes_on_the_results": {"doubts": ["The lowest form here is split into two 30° partials, more widely at one core than at the other, and its energy is their mean. "]}, "run_times": ["r²SCAN relaxations of a clean dipole's atoms and cell, in the DFT code, 5 runs (288 atoms): 287 to 1,803 s each on 16 vCPUs (AMD EPYC, Intel Xeon).", "r²SCAN band edges of a clean dipole, in the DFT code, 2 runs (288 atoms): 34 to 51 s each on 16 vCPUs (AMD EPYC).", "r²SCAN band edges of a clean dipole, in the DFT code (288 atoms): 18 s on one H200.", "r²SCAN single point of a clean dipole, with a search for lower electronic states, in the DFT code (288 atoms): 223 s on 16 vCPUs (AMD EPYC).", "HSE06 single point of a clean dipole, with a search for lower electronic states, in the DFT code (288 atoms): 25 s on one H100.", "dielectric-dependent r²SCAN hybrid single point of a clean dipole, with a search for lower electronic states, in the DFT code (288 atoms): 40 s on one H200.", "a search for other forms of the cores, with the learned potential PET-MAD, 3 runs (288 atoms): 442 to 623 s each on 16 vCPUs (AMD EPYC, Intel Xeon).", "r²SCAN single point of the perfect supercell, with a search for lower electronic states, in the DFT code (288 atoms): 151 s on 16 vCPUs (AMD EPYC).", "HSE06 single point of the perfect supercell, with a search for lower electronic states, in the DFT code (288 atoms): 22 s on one H200.", "dielectric-dependent r²SCAN hybrid single point of the perfect supercell, with a search for lower electronic states, in the DFT code (288 atoms): 31 s on one H200."]}